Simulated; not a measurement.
{"material": "amorphous Si₆₆Mg₃₄ oxynitride with 8% N", "family": "silicate, aluminate and oxynitride glasses", "design": {"Al": 0, "Mg": 34, "Sr": 0, "La": 0, "Y": 0, "Sc": 0, "Ta": 0, "Ti": 0, "nitrogen": 8}, "nominal_atomic_percent": {"Si": 25.42, "Mg": 13.1, "O": 56.56, "N": 4.92}, "method": "One small cell of this glass, which a learned potential quenched from the melt. r²SCAN in the DFT code relaxed the atoms without spin, in a cell whose volume the potential had set, and HSE06 was run on the result. A gap lies between a cell's highest filled and lowest empty levels at Γ, so tail and defect states count. The formation energy is from the elements' crystals and O₂ and N₂ molecules, with no correction. The quench is many orders of magnitude faster than any real melt's, and the glass has no hydrogen or pores, so a deposited film may be denser or lighter. This composition may crystallise, unmix or lose nitrogen when it is really melted.", "check_against_measurements": "None of these values has been checked against measurements.", "atoms_in_the_cell": {"Mg": 10, "N": 4, "O": 44, "Si": 20}, "shows_crystalline_order": false, "formation_energy_ev_per_atom": -2.742, "r2scan_gap_ev": 3.514, "hse06_gap_ev": 4.498, "relaxation": {"converged": true, "steps": 7, "energy_change_ev": -0.107, "largest_force_left_ev_per_angstrom": 0.036}, "structure_from_the_learned_potential": {"cubic_cell_side_angstrom": 10.099, "positions_angstrom": {"Mg": [[5.377, 6.126, 3.63], [3.544, 8.061, 4.724], [1.013, 6.687, 0.991], [8.512, 9.684, 7.732], [6.19, 9.478, 9.632], [0.723, 0.005, 5.7], [4.001, 1.213, 4.574], [9.062, 6.126, 2.788], [6.134, 0.629, 2.287], [5.731, 1.344, 7.478]], "N": [[6.863, 0.643, 4.179], [5.087, 4.253, 4.432], [4.315, 0.006, 1.287], [0.564, 2.933, 2.524]], "O": [[9.261, 2.478, 0.178], [1.665, 8.264, 5.166], [2.186, 0.479, 9.729], [1.291, 0.335, 2.116], [8.395, 4.511, 1.593], [4.721, 0.583, 8.878], [7.218, 6.122, 6.408], [5.631, 4.481, 1.976], [1.734, 4.62, 0.598], [4.771, 7.731, 0.277], [9.964, 9.467, 0.128], [6.713, 9.929, 6.793], [2.165, 4.092, 8.28], [9.706, 1.151, 6.903], [7.354, 6.1, 3.691], [7.855, 8.412, 9.155], [7.227, 8.287, 4.921], [4.711, 9.558, 5.061], [0.859, 5.642, 2.66], [2.209, 8.293, 0.966], [7.394, 9.461, 1.296], [2.015, 1.231, 4.476], [4.804, 6.79, 5.481], [6.793, 3.254, 10.055], [8.384, 2.724, 5.22], [9.9, 8.587, 6.794], [5.116, 4.633, 7.083], [1.178, 6.163, 6.823], [4.095, 7.645, 2.82], [3.111, 4.059, 2.67], [4.046, 5.25, 9.75], [2.799, 4.289, 5.804], [9.457, 6.764, 4.96], [8.328, 3.208, 7.872], [5.326, 6.954, 8.09], [9.688, 0.807, 4.023], [7.383, 1.016, 8.896], [9.253, 7.337, 1.254], [0.335, 3.72, 6.433], [4.748, 2.008, 2.892], [8.058, 2.177, 2.559], [6.602, 5.872, 0.069], [4.51, 2.228, 6.216], [3.533, 2.636, 0.055]], "Si": [[6.344, 9.606, 5.261], [9.148, 3.007, 1.703], [9.237, 2.664, 6.62], [3.885, 8.483, 1.447], [6.849, 4.539, 0.924], [0.53, 7.409, 5.972], [5.173, 6.386, 9.576], [3.733, 0.969, 10.074], [1.338, 9.731, 0.683], [4.652, 3.589, 3.001], [4.382, 3.815, 5.857], [1.616, 4.586, 6.836], [0.968, 1.394, 3.273], [7.806, 6.813, 5.068], [2.934, 4.069, 9.682], [8.193, 1.559, 4.097], [5.601, 6.146, 6.711], [7.973, 2.443, 9.258], [1.604, 4.291, 2.245], [8.553, 8.622, 0.504]]}}, "structure_relaxed_by_dft": {"cubic_cell_side_angstrom": 10.099, "positions_angstrom": {"Mg": [[5.376, 6.125, 3.631], [3.537, 8.039, 4.732], [1.003, 6.693, 1.009], [8.49, 9.671, 7.7], [6.214, 9.509, 9.588], [0.718, 0.009, 5.716], [4.023, 1.209, 4.562], [9.065, 6.129, 2.8], [6.103, 0.546, 2.324], [5.715, 1.401, 7.472]], "N": [[6.855, 0.636, 4.207], [5.096, 4.259, 4.414], [4.291, 10.084, 1.281], [0.562, 2.955, 2.548]], "O": [[9.271, 2.442, 0.219], [1.65, 8.256, 5.148], [2.179, 0.48, 9.718], [1.282, 0.367, 2.119], [8.401, 4.514, 1.579], [4.737, 0.637, 8.9], [7.229, 6.069, 6.379], [5.622, 4.448, 1.939], [1.743, 4.664, 0.608], [4.747, 7.724, 0.264], [9.949, 9.477, 0.139], [6.656, 9.946, 6.83], [2.151, 4.119, 8.273], [9.706, 1.143, 6.907], [7.346, 6.152, 3.661], [7.867, 8.414, 9.145], [7.223, 8.289, 5.006], [4.703, 9.542, 5.03], [0.883, 5.655, 2.683], [2.185, 8.302, 0.974], [7.371, 9.448, 1.283], [2.032, 1.231, 4.479], [4.825, 6.79, 5.482], [6.822, 3.249, 10.029], [8.353, 2.723, 5.262], [9.887, 8.578, 6.785], [5.118, 4.624, 7.076], [1.175, 6.168, 6.803], [4.086, 7.619, 2.808], [3.115, 3.992, 2.663], [4.062, 5.234, 9.722], [2.812, 4.315, 5.786], [9.446, 6.759, 4.94], [8.389, 3.219, 7.898], [5.373, 6.953, 8.081], [9.689, 0.835, 4.051], [7.42, 1.014, 8.896], [9.245, 7.336, 1.255], [0.363, 3.699, 6.386], [4.787, 1.989, 2.883], [8.054, 2.201, 2.594], [6.604, 5.881, 0.086], [4.501, 2.243, 6.189], [3.501, 2.643, 0.047]], "Si": [[6.325, 9.606, 5.293], [9.145, 3.008, 1.727], [9.256, 2.66, 6.625], [3.867, 8.474, 1.445], [6.851, 4.525, 0.908], [0.515, 7.414, 5.959], [5.182, 6.388, 9.569], [3.715, 0.968, 10.084], [1.321, 9.75, 0.689], [4.682, 3.561, 2.999], [4.389, 3.825, 5.839], [1.62, 4.594, 6.812], [0.958, 1.408, 3.303], [7.797, 6.813, 5.061], [2.922, 4.082, 9.675], [8.173, 1.567, 4.126], [5.625, 6.128, 6.704], [8.016, 2.428, 9.26], [1.619, 4.291, 2.253], [8.54, 8.621, 0.499]]}}, "run_times": ["a learned potential's quench at 7 K/ps in LAMMPS, 4 melts to a run, 4 runs (400 to 402 atoms): 3,462 to 3,530 s each on 4 vCPUs (AMD EPYC).", "a learned potential's quench of 6 small cells in LAMMPS (78 atoms): 191 s on 4 vCPUs (Intel Xeon).", "r²SCAN relaxation, 6 runs (78 to 83 atoms): 19 to 32 s each on 16 vCPUs (AMD EPYC).", "r²SCAN single point, 6 runs (78 to 83 atoms): 5 to 8 s each on 16 vCPUs (AMD EPYC).", "HSE06 single point, 6 runs (78 to 83 atoms): 12 to 26 s each on 16 vCPUs (AMD EPYC)."]}